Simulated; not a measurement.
{"material": "Aea2 Si₂CN₄(100) on I4/mmm Sr₄As₂O(001)", "family": "junctions of semiconductors and insulators", "design": {"substrate": "Sr4As2O", "film": "Si2CN4", "fit": 1}, "method": "One abrupt interface between two stoichiometric slabs in vacuum, at 0 K, with the film strained to the substrate. Indices are on the axes of each space group's standard setting. Each crystal was relaxed beforehand in r²SCAN+rVV10 in VASP. The learned potential PET-MAD ranked its faces and endings, and with D3 chose the arrangement, and but for magnetic metals and some other magnets set the film's thinning and inner displacements and each slab's far face, which DFT holds as they are. r²SCAN+rVV10 in our DFT code (PAW, 480 eV, dipole correction) relaxed up to 6 Å on each side of the interface, and the same atoms of each slab alone, for up to three pairs of endings. The values are those of the pair with the highest work of separation less the cost of its two cuts, which is the potential's less what the bare slabs gain in DFT. Band edges are those of the unstrained bulk crystals in HSE06, plus any spin–orbit shift from r²SCAN in VASP, lined up by the atoms' potentials in each slab's middle, and followed to the interface along any field there.", "check_against_measurements": {"summary": "The valence offsets were compared with published measurements on 103 pairs, whatever face was measured, and the conduction offsets on 40, many of them derived from measured gaps. They were 0.91 and 0.93 eV off (root mean square). Half of the valence offsets were within 0.38 eV, but 19 missed by over 1 eV, and the worst by 3.9 eV. Sorted afterwards, those with a face that is said to be made neutral by a partly filled plane, or with a warning of a field, did no better than predicting no change, and those with a gap of over 6 eV were about 1.2 eV off. The work and the dipole are unchecked. About a fifth of the library was added after this comparison: most of its magnets, ordered alloys and semimetals, every crystal of over 24 atoms, and those with Pr, Nd or a noble gas.", "properties": {"valence offset": {"bar": "missed, with a mean error in a change of 0.92 eV, against a bar of 0.35 and 1.76 for predicting no change", "least_change_taken_as_resolved": "0.95 eV"}, "conduction offset": {"bar": "missed, with a mean error in a change of 0.70 eV, against a bar of 0.35 and 1.42 for predicting no change", "least_change_taken_as_resolved": "0.95 eV"}}}, "known_limit": "Our DFT code often warns that a k-mesh, which is shifted off Γ, lacks the crystal's symmetry. For 107 bulk crystals with that warning, the HSE06 gaps were within 0.1 eV of VASP's. Its effect on the slabs is untested.", "warnings": ["Nothing tests how far the two crystals would react in time, or whether this interface could be grown. Other faces, endings or oxygen contents can give very different values."], "substrate": {"formula": "Sr4As2O", "space_group": "I4/mmm", "lattice_lengths_A": [4.839, 4.839, 16.302], "face": "(001)", "cells_in_the_ending": 1, "outer_planes_before_relaxing": "Sr, As at 0.6 Å, Sr₂O at 2.8 Å", "on_the_relaxed_bare_face": "each element's outermost atom lies at a depth of 0.0 Å for Sr, 0.5 Å for As and 2.6 Å for O", "hse06_gap_eV": 1.75, "r2scan_rvv10_gap_without_spin_orbit_coupling_eV": 1.52, "spin_orbit_coupling_included": true, "bare_ionisation_energy_eV": 3.72, "bare_electron_affinity_eV": 1.97}, "film": {"formula": "Si2CN4", "space_group": "Aea2", "lattice_lengths_A": [5.447, 13.937, 4.835], "face": "(100)", "cells_in_the_ending": 1, "outer_planes_before_relaxing": "SiN, CN₂ at 0.7 Å, SiN at 1.3 Å, SiN at 2.8 Å", "on_the_relaxed_bare_face": "each element's outermost atom lies at a depth of 0.0 Å for N, 0.6 Å for Si and 0.7 Å for C", "note": "The lattice lengths are the unstrained crystal's, and the bare levels the strained film's.", "hse06_gap_eV": 5.77, "r2scan_rvv10_gap_without_spin_orbit_coupling_eV": 4.9, "spin_orbit_coupling_included": false, "bare_ionisation_energy_eV": 7.88, "bare_electron_affinity_eV": 2.11}, "fit": "2 cells of Si₂CN₄(100) on 3 of Sr₄As₂O(001), with [001] along [010], in 70.2 Å² and 161 atoms; the film is strained by +4.2% and +0.1% in the plane and −2.1% along its normal", "values": {"valence_offset_eV": -3.4, "conduction_offset_eV": 0.62, "work_of_separation_J_per_m2": 0.93, "shortest_distance_across_A": 2.35, "interface_dipole_eV": 0.76, "alignment": "straddling (type I), with the lower conduction edge in Sr₄As₂O and the higher valence edge in Sr₄As₂O"}, "standard_errors": {}, "definitions": {"valence_offset_eV": "The film's valence edge less the substrate's.", "conduction_offset_eV": "The film's conduction edge less the substrate's.", "work_of_separation_J_per_m2": "The energy to part the interface into two relaxed slabs, with the film still strained.", "shortest_distance_across_A": "The shortest distance between an atom of the substrate and one of the film.", "interface_dipole_eV": "How far joining raises the film's levels against the substrate's, from where a common vacuum level puts them."}, "search": ["the learned potential PET-MAD, with D3's dispersion, relaxed 32 placings, and has a work of separation of 1.12 J/m² for this one", "Sr₄As₂O ends, before relaxing and in one cell of its face, in Sr, As at 0.6 Å, Sr₂O at 2.8 Å", "Si₂CN₄ ends, before relaxing and in one cell of its face, in SiN, CN₂ at 0.7 Å, SiN at 1.3 Å, SiN at 2.8 Å"], "other_endings": [], "bonding": "shortest distance across 2.35 Å (Si–As, the film's atom first); contacts within 1.17 times their covalent radii and 0.7 Å of both atoms' shortest: Si–As 1.4 per nm² at 2.35 Å, N–Sr 5.7 per nm² at 2.61–2.95 Å", "structure": {"cell_A": [[4.839, 0.0, 0.0], [0.0, 14.517, 0.0], [0.0, 0.0, 56.0]], "symbols": "Sr As Sr Sr O As Sr Sr As Sr Sr O As Sr Sr As Sr Sr O As Sr Sr As Sr Sr O As Sr Sr As Sr Sr O As Sr Sr As Sr Sr O As Sr Sr As Sr Sr O As Sr Sr As Sr Sr O As Sr Sr As Sr Sr O As Sr N Si N C N Si N N Si N C N Si N N Si N C N Si N N Si N C N Si N N Si N C N Si N N Si N C N Si N N Si N C N Si N N Si N C N Si N N Si N C N Si N N Si N C N Si N N Si N C N Si N N Si N C N Si N N Si N C N Si N N Si N C N Si N", "substrate_atoms": 63, "positions_from_the_learned_potential_A": [[0.0, 0.01, 7.45], [2.42, 2.41, 7.98], [2.42, 14.52, 10.18], [4.84, 2.42, 10.18], [4.84, 14.52, 10.05], [2.42, 2.42, 12.44], [4.84, 4.84, 13.05], [2.42, 2.42, 15.55], [0.0, 0.0, 16.16], [0.0, 2.42, 18.37], [2.42, 0.0, 18.37], [2.42, 2.42, 18.37], [0.0, 0.0, 20.59], [2.42, 2.42, 21.2], [0.0, 0.0, 23.7], [2.42, 2.42, 24.31], [2.42, 0.05, 26.49], [0.0, 2.44, 26.57], [0.0, 14.47, 26.46], [2.43, 2.28, 28.68], [4.2, 4.76, 29.56], [0.0, 4.85, 7.45], [2.42, 7.25, 7.98], [2.42, 4.84, 10.18], [4.84, 7.26, 10.18], [4.84, 4.84, 10.05], [2.42, 7.26, 12.44], [4.84, 9.68, 13.05], [2.42, 7.26, 15.55], [0.0, 4.84, 16.16], [0.0, 7.26, 18.37], [2.42, 4.84, 18.37], [2.42, 7.26, 18.37], [0.0, 4.84, 20.59], [2.42, 7.26, 21.2], [0.0, 4.84, 23.7], [2.42, 7.26, 24.31], [2.37, 4.87, 26.5], [0.02, 7.27, 26.61], [4.79, 4.84, 26.36], [2.49, 7.44, 28.67], [0.23, 9.72, 29.68], [0.0, 9.68, 7.45], [2.42, 12.09, 7.98], [2.42, 9.68, 10.18], [4.84, 12.1, 10.18], [4.84, 9.68, 10.05], [2.42, 12.1, 12.44], [4.84, 14.52, 13.05], [2.42, 12.1, 15.55], [0.0, 9.68, 16.16], [0.0, 12.1, 18.37], [2.42, 9.68, 18.37], [2.42, 12.1, 18.37], [0.0, 9.68, 20.59], [2.42, 12.1, 21.2], [0.0, 9.68, 23.7], [2.42, 12.1, 24.31], [2.46, 9.63, 26.5], [0.01, 12.07, 26.52], [0.04, 9.7, 26.23], [2.4, 12.02, 28.83], [4.78, 0.01, 29.38], [4.62, 5.73, 48.55], [3.2, 6.22, 47.95], [2.67, 7.8, 47.88], [2.79, 9.03, 47.83], [0.4, 2.96, 47.76], [0.51, 4.69, 47.46], [2.19, 5.05, 47.2], [4.61, 4.97, 45.87], [2.94, 4.54, 45.68], [2.73, 2.86, 45.36], [0.33, 8.91, 45.22], [0.31, 7.71, 45.08], [0.52, 6.02, 44.71], [2.19, 5.62, 44.53], [4.62, 5.63, 43.19], [2.94, 6.04, 43.02], [2.72, 7.72, 42.7], [2.75, 8.92, 42.54], [0.31, 2.87, 42.38], [0.52, 4.55, 42.05], [2.2, 4.96, 41.87], [4.62, 4.95, 40.53], [2.94, 4.55, 40.35], [2.72, 2.86, 40.02], [0.31, 8.92, 39.86], [0.3, 7.72, 39.7], [0.52, 6.04, 39.38], [2.19, 5.63, 39.21], [4.62, 5.63, 37.86], [2.94, 6.04, 37.69], [2.72, 7.72, 37.36], [2.75, 8.92, 37.21], [0.31, 2.87, 37.05], [0.52, 4.55, 36.72], [2.2, 4.96, 36.54], [4.59, 4.96, 35.21], [2.95, 4.44, 35.08], [2.78, 2.79, 34.71], [0.42, 8.95, 34.65], [0.46, 7.72, 34.65], [0.51, 6.12, 34.19], [2.1, 5.38, 33.78], [4.72, 5.71, 32.61], [3.07, 6.09, 32.33], [2.88, 7.82, 32.34], [2.91, 8.97, 31.94], [0.64, 2.92, 32.33], [1.18, 4.53, 32.32], [2.32, 5.06, 31.23], [2.2, 12.99, 48.55], [0.78, 13.47, 47.95], [0.25, 0.54, 47.88], [0.37, 1.77, 47.83], [2.82, 10.22, 47.76], [2.93, 11.95, 47.46], [4.61, 12.31, 47.2], [2.19, 12.23, 45.87], [0.52, 11.8, 45.68], [0.31, 10.12, 45.36], [2.75, 1.66, 45.22], [2.73, 0.45, 45.08], [2.94, 13.28, 44.71], [4.61, 12.87, 44.53], [2.2, 12.89, 43.19], [0.52, 13.3, 43.02], [0.3, 0.46, 42.7], [0.33, 1.67, 42.54], [2.72, 10.12, 42.38], [2.94, 11.81, 42.05], [4.62, 12.21, 41.87], [2.2, 12.21, 40.53], [0.52, 11.81, 40.35], [0.3, 10.12, 40.02], [2.73, 1.66, 39.86], [2.72, 0.47, 39.7], [2.94, 13.29, 39.38], [4.61, 12.89, 39.21], [2.2, 12.89, 37.86], [0.52, 13.3, 37.69], [0.3, 0.46, 37.36], [0.33, 1.67, 37.21], [2.72, 10.12, 37.05], [2.94, 11.81, 36.72], [4.62, 12.21, 36.54], [2.21, 12.21, 35.17], [0.53, 11.84, 35.04], [0.34, 10.15, 34.66], [2.78, 1.59, 34.53], [2.74, 0.4, 34.31], [2.95, 13.23, 33.97], [4.64, 12.87, 33.85], [2.2, 12.84, 32.43], [0.53, 13.23, 32.33], [0.42, 0.51, 32.01], [0.58, 1.7, 32.2], [2.95, 10.13, 31.55], [3.02, 11.94, 31.14], [4.62, 12.45, 31.06]], "relaxed_positions_A": [[0.0, 0.01, 7.45], [2.42, 2.41, 7.98], [2.42, 14.52, 10.18], [4.84, 2.42, 10.18], [4.84, 14.52, 10.05], [2.42, 2.42, 12.44], [4.84, 4.84, 13.05], [2.42, 2.42, 15.55], [0.0, 0.0, 16.16], [0.0, 2.42, 18.37], [2.42, 0.0, 18.37], [2.42, 2.42, 18.37], [0.0, 0.0, 20.59], [2.42, 2.42, 21.2], [0.0, 0.0, 23.7], [2.42, 2.42, 24.31], [2.4, 0.05, 26.5], [-0.03, 2.42, 26.54], [-0.02, 14.48, 26.57], [2.38, 2.32, 28.67], [4.38, 4.76, 29.35], [0.0, 4.85, 7.45], [2.42, 7.25, 7.98], [2.42, 4.84, 10.18], [4.84, 7.26, 10.18], [4.84, 4.84, 10.05], [2.42, 7.26, 12.44], [4.84, 9.68, 13.05], [2.42, 7.26, 15.55], [0.0, 4.84, 16.16], [0.0, 7.26, 18.37], [2.42, 4.84, 18.37], [2.42, 7.26, 18.37], [0.0, 4.84, 20.59], [2.42, 7.26, 21.2], [0.0, 4.84, 23.7], [2.42, 7.26, 24.31], [2.34, 4.85, 26.54], [-0.01, 7.25, 26.56], [4.75, 4.83, 26.61], [2.45, 7.4, 28.64], [0.07, 9.56, 29.31], [0.0, 9.68, 7.45], [2.42, 12.09, 7.98], [2.42, 9.68, 10.18], [4.84, 12.1, 10.18], [4.84, 9.68, 10.05], [2.42, 12.1, 12.44], [4.84, 14.52, 13.05], [2.42, 12.1, 15.55], [0.0, 9.68, 16.16], [0.0, 12.1, 18.37], [2.42, 9.68, 18.37], [2.42, 12.1, 18.37], [0.0, 9.68, 20.59], [2.42, 12.1, 21.2], [0.0, 9.68, 23.7], [2.42, 12.1, 24.31], [2.43, 9.62, 26.47], [-0.01, 12.09, 26.54], [0.02, 9.7, 26.56], [2.4, 12.01, 28.84], [4.78, 0.11, 29.32], [4.72, 5.75, 48.51], [3.3, 6.23, 47.91], [2.78, 7.82, 47.84], [2.89, 9.04, 47.79], [0.5, 2.98, 47.72], [0.61, 4.71, 47.42], [2.29, 5.06, 47.16], [4.71, 4.98, 45.83], [3.04, 4.56, 45.64], [2.83, 2.88, 45.32], [0.44, 8.93, 45.18], [0.41, 7.72, 45.04], [0.62, 6.04, 44.67], [2.29, 5.63, 44.49], [4.72, 5.65, 43.15], [3.04, 6.05, 42.98], [2.82, 7.74, 42.66], [2.85, 8.94, 42.5], [0.41, 2.88, 42.34], [0.63, 4.57, 42.01], [2.3, 4.97, 41.83], [4.72, 4.97, 40.49], [3.04, 4.57, 40.31], [2.82, 2.88, 39.98], [0.41, 8.94, 39.82], [0.4, 7.74, 39.66], [0.62, 6.05, 39.34], [2.3, 5.65, 39.17], [4.72, 5.65, 37.82], [3.04, 6.05, 37.65], [2.82, 7.74, 37.33], [2.85, 8.94, 37.17], [0.41, 2.88, 37.01], [0.63, 4.57, 36.68], [2.3, 4.97, 36.5], [4.7, 4.99, 35.18], [3.06, 4.47, 35.01], [2.89, 2.81, 34.72], [0.52, 8.96, 34.64], [0.6, 7.74, 34.66], [0.64, 6.14, 34.14], [2.22, 5.4, 33.75], [4.86, 5.77, 32.57], [3.22, 6.18, 32.24], [3.03, 7.88, 32.35], [3.09, 9.05, 31.96], [0.76, 3.01, 32.29], [1.33, 4.6, 32.24], [2.49, 5.12, 31.17], [2.3, 13.01, 48.51], [0.88, 13.49, 47.91], [0.36, 0.56, 47.84], [0.47, 1.79, 47.79], [2.92, 10.24, 47.72], [3.03, 11.97, 47.42], [4.71, 12.32, 47.16], [2.29, 12.24, 45.83], [0.62, 11.82, 45.64], [0.41, 10.14, 45.32], [2.86, 1.67, 45.18], [2.83, 0.47, 45.04], [3.04, 13.3, 44.67], [4.71, 12.89, 44.49], [2.3, 12.91, 43.15], [0.62, 13.31, 42.98], [0.4, 0.48, 42.66], [0.43, 1.68, 42.5], [2.83, 10.14, 42.34], [3.04, 11.83, 42.01], [4.72, 12.23, 41.83], [2.3, 12.23, 40.49], [0.62, 11.82, 40.31], [0.4, 10.14, 39.98], [2.83, 1.68, 39.82], [2.82, 0.48, 39.66], [3.04, 13.31, 39.34], [4.72, 12.91, 39.17], [2.3, 12.91, 37.82], [0.62, 13.31, 37.65], [0.4, 0.48, 37.33], [0.43, 1.68, 37.17], [2.83, 10.14, 37.01], [3.04, 11.83, 36.68], [4.72, 12.23, 36.5], [2.31, 12.22, 35.15], [0.63, 11.86, 34.98], [0.42, 10.16, 34.65], [2.88, 1.6, 34.53], [2.84, 0.41, 34.35], [3.04, 13.23, 33.93], [4.73, 12.89, 33.83], [2.27, 12.86, 32.42], [0.62, 13.31, 32.29], [0.56, 0.59, 32.11], [0.71, 1.79, 32.2], [3.18, 10.21, 31.6], [3.12, 11.99, 31.08], [4.66, 12.64, 31.02]], "largest_force_eV_per_A": 0.052}, "run_times": ["structure search with the learned potential PET-MAD and D3 (161 atoms): 661 s on 16 vCPUs (AMD EPYC).", "r²SCAN+rVV10 potentials and edges of a bulk crystal in our DFT code, 2 runs (7 to 14 atoms): 5 to 9 s each on 16 vCPUs (AMD EPYC, Intel Xeon).", "HSE06 band edges of a bulk crystal in our DFT code, 2 runs (7 to 14 atoms): 8 to 16 s each on 16 vCPUs (AMD EPYC).", "r²SCAN+rVV10 relaxation of a slab in our DFT code, 3 runs (63 to 161 atoms): 111 to 1,931 s each on 16 vCPUs (Intel Xeon).", "r²SCAN+rVV10 single point of a slab in our DFT code, 3 runs (63 to 161 atoms): 48 to 568 s each on 16 vCPUs (Intel Xeon)."]}